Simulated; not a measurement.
{"formula": "AgRhSnS4", "space_group": "Imma", "property": "elastic stiffness", "method": {"name": "r²SCAN, from the stresses under strains of about 1% with the atoms relaxed, at 0 K", "program": "dft", "known_error": "In our tests of r²SCAN on semiconductors and insulators without moments, the bulk modulus was typically 6% from the measured one (167 crystals), and the shear modulus 4%, mostly too high (57)."}, "notes": ["The constants are the independent ones, in Voigt's notation, with x along a and y in the plane of a and b.", "The first three moduli are a polycrystal's, as Hill's means of Reuss's and Voigt's bounds, and they give the sound speeds and the Debye temperature. The hydrostatic bulk modulus is a single crystal's, in the limit of zero pressure. The minimum conductivity is Cahill's estimate of what vibrations alone would carry in the same solid fully disordered, at high temperature, and isn't the crystal's.", "An elastically stable crystal can still have unstable vibrations.", "The values leave out spin–orbit coupling.", "The remaining notes are on the crystal's structure and ground state.", "r²SCAN puts Cu's and Ag's filled d levels too high, so such a compound's gap is typically 0.6 to 1.1 eV too narrow, and can close."], "values": {"bulk_modulus_GPa": 87.2, "shear_modulus_GPa": 34.3, "young_modulus_GPa": 90.9, "poisson_ratio": 0.33, "elastically_stable": true, "elastic_constants_GPa": {"C11": 135, "C12": 54.2, "C13": 68.7, "C22": 142, "C23": 71.7, "C33": 119, "C44": 41.7, "C55": 45.9, "C66": 23.6}, "density_g_per_cm3": 5.35, "hydrostatic_bulk_modulus_GPa": 87.1, "bulk_modulus_bounds_GPa": [87.1, 87.2], "shear_modulus_bounds_GPa": [32.9, 35.7], "universal_anisotropy_index": 0.42, "bulk_over_shear_modulus": 2.54, "young_moduli_along_x_y_z_GPa": [93.3, 97.1, 68.2], "linear_compressibilities_along_x_y_z_per_TPa": [3.99, 3.52, 3.97], "longitudinal_sound_speed_km_per_s": 4.98, "transverse_sound_speed_km_per_s": 2.53, "mean_sound_speed_km_per_s": 2.84, "debye_temperature_K": 310, "minimum_lattice_thermal_conductivity_W_per_m_K": 0.75}, "structure": {"cell": {"a": 7.308, "b": 7.472, "c": 10.41}, "sites": [["Ag", "4e", 0, 0.25, 0.6405], ["Rh", "4c", 0.25, 0.25, 0.25], ["Sn", "4a", 0, 0, 0], ["S", "8h", 0, 0.041, 0.2434], ["S", "8i", 0.242, 0.25, 0.0204]], "relaxed_in": "r²SCAN", "starting_structure": "a guess, made by putting other elements into another crystal's structure, and relaxing or resizing it with learned potentials"}, "ground_state": {"method": "r²SCAN", "program": "dft", "energy_above_hull_meV_per_atom": 0, "magnetic_order": "none"}, "run_times": {"this_property": ["r²SCAN relaxation in a fixed cell for the elastic constants, 7 runs (14 atoms, 4×4×4 k-mesh): from 9 s (4 steps) to 14 s (5 steps) on 16 vCPUs, summing to 81 s."]}}